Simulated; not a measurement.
{"property": "local vibrational modes of a defect", "host": "monoclinic HfO₂", "formula": "HfO2", "defect": "N on a site of O paired with Sn on a site of Hf", "symbol": "N_O–Sn_Hf", "charge": "+4", "space_group_of_the_host": "P2_1/c", "series": ["Local modes of N on a site of O paired with another defect, in monoclinic HfO₂", "Local modes of N_O–Sn_Hf in monoclinic HfO₂, by charge", "Local modes of N_O–Sn_Hf(+4) across hosts"], "method": "Every value is calculated by DFT, and not measured, in the plane-wave PAW program VASP 6.6.1, and is in the meta-GGA r²SCAN unless it's under another method's name. The cell has 96 sites, on the lattice of r²SCAN in our DFT code, with one mean-value k-point, a cutoff of 500 eV and the PAW files Hf_sv_GW, N_GW_new, O_GW_new and Sn_d. Its charge has a uniform background, and its forces no correction for that. Each run began with a rough one in PBEsol, from neutral atoms, whose mismatch in charge can set off a BRMIX warning there. The form and spin that it starts from were the lowest at this charge in HSE06, in a search of many sites, shapes and spins in our DFT code, on an earlier build, in which this charge is stable for some Fermi levels. That leaves out states whose carrier spreads into the host's bands. Such a search misses a lower form in about 4% of cases. r²SCAN relaxed that start, and moved the light atom (N#1) by ±0.02 Å along three axes. The other force constants began as the perfect supercell's in r²SCAN, with guessed springs for new bonds. Those that a local mode needs were then calculated, by further moves along it, until at least 95% of it lay along calculated moves. That analysis is by our own code. To compare methods, the screened hybrid HSE06 and the GGAs PBEsol and RPBE were each set to relax the defect in that cell, and to move it there along the highest of those modes, up to three (only the highest of a degenerate set), allowing for a small change in their shape. All keep that one lattice. Each method's own would change its values. There is no dispersion term, spin–orbit coupling, temperature or zero-point expansion of the lattice.", "lab_check": "For modes of heavier atoms, r²SCAN passed a check against 45 measured lines in semiconductors, with none in an oxide. It found no mode for one. Its harmonic values of the rest were 2.0% off on average and 9% at worst, and its changes between defects in one host were 8% off, with the right sign in 269 of the 270 that were over 3%. HSE06 was about 2% off, and PBEsol and RPBE 3 to 4% too low. Over both H and heavier atoms, 45 isotope shifts were 4.6% off. Most of the measured lines were read in abstracts, reviews and tables, and no mode in a gap of the host's bands was among them.", "known_error": "In 95 defects in oxides, nitrides and other crystals with wide gaps, a cell of about twice this size changed local modes by 0.5% on average and 2.6% at most, but for one that relaxed otherwise. A 2×2×2 k-mesh changed those of about 120 defects by 0.2% on average and 3% at most. Harder PAW files at 950 eV changed 115 defects' modes by 0.5% on average and 7% at most. Moving every atom changed three defects' by at most 0.2%. A mode near a band's edge can count as local in one cell and not in another, and one can be missed if it's weakly localised, above all in a gap, or if it lies mostly on a displaced neighbour. Under 1,000 cm⁻¹ HSE06's values, which come from its forces, are now and then rough. ", "definitions": "A local mode here lies outside the perfect crystal's phonon bands (over 1% above their top, or in a gap and 2.5% clear of them), and has at least 30% of its kinetic energy on the light atoms and their neighbours. The defect's other atoms may have modes of their own, which are given apart, and only where they were calculated and lie over 2% above the bands. The point group is that of the atoms within about 3 Å of the defect, to 0.05 Å. Modes that it makes degenerate are given as one, at their mean, since the cell's shape and its k-points can split them, and can lower the point group too. Wavenumbers are harmonic unless they're called anharmonic, and are for each element's commonest isotope. Whether a mode shows in infrared absorption or Raman scattering isn't calculated. A light atom's force constants and own wavenumbers are with every other atom held, along its three principal axes, and aren't lines of a spectrum. Its quartiles are those of the wavenumbers among which its kinetic energy along that axis is shared once all atoms move. Inside the host's bands these are rough, since they rest mostly on the perfect crystal's force constants, and are no sharp lines. A small v is a vacancy.", "structure_in_r²SCAN": {"shape": "One N lies between the sites, with 2 O at 1.35 to 1.38 Å and 3 Hf at 2.31 to 2.76 Å. One Sn lies on a 7-fold site of Hf, with 6 O at 2.02 to 2.24 Å. A 3-fold site of O is empty, 2.08 Å from the N and 2.29 Å from the Sn. Those two atoms are 3.77 Å apart. Of the host's other atoms, these have drawn apart: Hf–O from 2.14 to 2.83 Å.", "point_group": "C1", "atoms_Å": {"N#1": "0.000 0.000 0.000", "O#2": "-0.002 0.214 1.332", "O#3": "0.296 1.205 -0.605", "Hf#4": "1.859 -0.278 -1.343", "Hf#5": "-1.984 -0.765 1.710", "Hf#6": "1.187 2.101 1.331", "Sn#7": "-0.944 -0.586 -3.606"}, "largest_force_left_eV/Å": 0.006}, "electrons_in_r²SCAN": {"net_spin_μB": 1, "moments_in_the_atoms'_spheres_μB": {"N#1": 0.48, "O#2": 0.15, "O#3": 0.1}, "least_gap_within_one_spin_at_the_k_point_eV": 1.99, "energies_of_other_net_spins_above_it_unrelaxed_eV": {"3 μB": 4.32}}, "top_of_the_host's_phonon_bands_in_r²SCAN": "820 cm⁻¹, from the force constants of a perfect cell of 144 sites. Those lack the long-range field of the longest longitudinal optical waves, which may lie higher, or in a gap. Without that field a gap among the optical bands can also close, and a mode in it then isn't listed.", "local_modes": [{"r²SCAN_wavenumber_cm⁻¹": 1086, "degeneracy": 1, "lies": "32% above the host's phonon bands", "shares_of_its_kinetic_energy": {"N#1": 0.58, "O#2": 0.29, "O#3": 0.12}, "moves_for_a_longest_of_1": {"N#1": "-0.05 -0.72 -0.69", "O#2": "0.03 0.23 0.62", "O#3": "0.05 0.42 -0.06"}, "changes_of_bonds_with_those_moves": {"N#1–O#2": 1.45, "N#1–O#3": 0.75, "N#1–Hf#4": -0.46, "N#1–Hf#5": 0.19, "N#1–Hf#6": 0.91}, "isotopes_in_r²SCAN": [{"change": "¹⁵N in place of ¹⁴N at N#1", "wavenumber_cm⁻¹": 1065, "shift_cm⁻¹": -21.0}, {"change": "¹⁸O in place of ¹⁶O at O#2", "wavenumber_cm⁻¹": 1069, "shift_cm⁻¹": -17.3}], "by_method_cm⁻¹": {"r²SCAN": 1086, "HSE06": 1171, "PBEsol": 1070, "RPBE": 1045}, "methods'_range_as_%_of_their_mean": 11.5}, {"r²SCAN_wavenumber_cm⁻¹": 909, "degeneracy": 1, "lies": "11% above the host's phonon bands", "motion": "N#1 moves to and fro between O#2 and O#3, lengthening one distance as it shortens the other: an asymmetric stretch.", "shares_of_its_kinetic_energy": {"N#1": 0.57, "O#3": 0.26, "O#2": 0.12}, "moves_for_a_longest_of_1": {"N#1": "-0.18 -0.66 0.73", "O#2": "0.01 0.06 -0.42", "O#3": "0.02 0.60 -0.19"}, "changes_of_bonds_with_those_moves": {"N#1–O#2": -1.02, "N#1–O#3": 1.54, "N#1–Hf#4": 0.5, "N#1–Hf#5": -0.78, "N#1–Hf#6": 0.23}, "isotopes_in_r²SCAN": [{"change": "¹⁵N in place of ¹⁴N at N#1", "wavenumber_cm⁻¹": 891, "shift_cm⁻¹": -17.4}, {"change": "¹⁸O in place of ¹⁶O at O#3", "wavenumber_cm⁻¹": 895, "shift_cm⁻¹": -13.3}], "by_method_cm⁻¹": {"r²SCAN": 909, "HSE06": 1019, "PBEsol": 914, "RPBE": 871}, "methods'_range_as_%_of_their_mean": 16.0}], "light_atoms_in_r²SCAN": [{"atom": "N#1", "neighbours_Å": {"O#2": 1.349, "O#3": 1.38, "Hf#4": 2.31, "Hf#5": 2.728, "Hf#6": 2.756}, "principal_axes": [{"axis": "0.02 0.73 0.68", "force_constant_eV/Å²": 39.0, "own_wavenumber_cm⁻¹": 870, "quartiles_cm⁻¹": [370, 1090, 1090]}, {"axis": "0.20 0.66 -0.72", "force_constant_eV/Å²": 26.6, "own_wavenumber_cm⁻¹": 718, "quartiles_cm⁻¹": [220, 910, 910]}, {"axis": "0.98 -0.16 0.13", "force_constant_eV/Å²": 7.08, "own_wavenumber_cm⁻¹": 371, "quartiles_cm⁻¹": [330, 370, 400]}]}], "bonds_by_method_Å": {"mean from N#1 to O#2 and O#3": {"r²SCAN": 1.364, "HSE06": 1.343, "PBEsol": 1.363, "RPBE": 1.377}}, "host_crystal": {"primitive_cell_Å": ["5.1136 0.0000 -0.0068", "0.0000 5.1816 0.0000", "-0.8647 0.0000 5.2237"], "supercell_matrices": {"96 sites": [[0, 0, -2], [2, 0, 1], [-1, -2, 0]]}}, "run_times": ["r²SCAN relaxation, force constants and local modes, in VASP, in the small cell (96 atoms): 3,234 s on 32 vCPUs (AMD EPYC).", "HSE06 relaxation and displacements, in VASP, in the small cell (96 atoms): 10,692 s on 32 vCPUs (AMD EPYC).", "PBEsol relaxation and displacements, in VASP, in the small cell (96 atoms): 1,273 s on 32 vCPUs (Intel Xeon).", "RPBE relaxation and displacements, in VASP, in the small cell (96 atoms): 2,047 s on 32 vCPUs (AMD EPYC).", "r²SCAN single point at another spin, in VASP, in the small cell (96 atoms): 287 s on 32 vCPUs (AMD EPYC)."]}